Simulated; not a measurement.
{"formula": "Ga4AlSb5", "space_group": "R3m", "property": "band gap", "method": {"name": "HSE06, without phonons or spin–orbit coupling, but for the values that name the coupling", "program": "dft"}, "notes": ["The change that spin–orbit coupling makes to the gap is from HSE06 made self-consistent with it.", "In our tests on 16 gaps under 4 eV, HSE06 with the coupling was 0.2 eV narrower than measured on average, and it can be 1 eV narrower in an ionic crystal."], "values": {"band_gap_eV": 0.97, "gap_type": "direct", "valence_top_at": "Γ", "conduction_bottom_at": "Γ", "least_direct_gap_eV": 0.97, "band_gap_with_spin_orbit_eV": 0.74, "least_direct_gap_with_spin_orbit_eV": 0.74}, "measured": ["Measured on Al0.2Ga0.8Sb (alloy, F-43m): band gap 0.94 eV (300 K, cast ingot, p-type 8.6e17 to 2.8e18 cm-3, optical)."], "structure": {"cell": {"a": 4.324, "c": 52.97}, "sites": [["Ga", "3a", 0, 0, 0], ["Ga", "3a", 0, 0, 0.2004], ["Ga", "3a", 0, 0, 0.3998], ["Ga", "3a", 0, 0, 0.6002], ["Al", "3a", 0, 0, 0.8], ["Sb", "3a", 0, 0, 0.0499], ["Sb", "3a", 0, 0, 0.2503], ["Sb", "3a", 0, 0, 0.4498], ["Sb", "3a", 0, 0, 0.6501], ["Sb", "3a", 0, 0, 0.8504]], "relaxed_in": "r²SCAN+rVV10", "starting_structure": "a guess, made by putting other elements into another crystal's structure, and relaxing or resizing it with learned potentials"}, "ground_state": {"method": "r²SCAN+rVV10", "program": "dft", "energy_above_hull_meV_per_atom": 1, "band_gap_eV": 0.61, "band_gap_with_spin_orbit_eV": 0.4, "magnetic_order": "none"}, "notes_on_the_results": {"on_the_method": {"known_error": "In our tests on 27 semiconductors to which it gave under 1 eV, HSE06 missed the measured gap by 0.2 eV on average."}}, "run_times": {"this_property": ["HSE06 single point with band energies (10 atoms, 64 k-points, bands at 2 k-points): 2.1 min on 16 vCPUs (AMD EPYC).", "HSE06 single point (10 atoms, 16 k-points): 14 s on 16 vCPUs (AMD EPYC).", "HSE06+SOC single point (10 atoms, 16 k-points): 73 s on 16 vCPUs (AMD EPYC).", "Together these used 56 vCPU-minutes."]}}